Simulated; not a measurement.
{"series": "Ordered monolayers: R–PO(OH)₂ → RPO₃* + H₂; bare Rh(111); 3.22 molecules per nm²", "what_changes": "the tail", "about": "These values are gathered from the members' own records, and the series may have further members that aren't given here. A pair of members is compared in the methods that have both. The methods disagree on it if two put it in opposite orders, each by more than any stated margin, and it's otherwise too close to tell if one is within that margin. Signs are counted likewise. A percentage is null where the mean size is within the margin. Agreement between methods doesn't show that they're right.", "quantities": [{"quantity": "the energy of the equation, per molecule, in eV", "methods_and_checks": ["Plane-wave PAW DFT in VASP 6.6.1, at 0 K with no vibrations. rev-vdW-DF2 relaxed the structures, and r²SCAN+rVV10, optB88-vdW and BEEF-vdW are single points on those. These calculations missed our marks against measured monolayers, as their changes of work function are off by 69 to 87%, mostly too negative, and their energies are unchecked. A second, harder search of 55 random layers found a packing over 0.1 eV lower for 3 of them, by up to 0.3 eV (16%). It moved their changes of work function, which depend strongly on the packing, by about 0.14 eV (12%) on average, and by up to 1.6 eV."], "members": [{"member": "R = butyl", "rev-vdW-DF2": -1.13, "r²SCAN+rVV10": -1.37, "optB88-vdW": -1.37, "BEEF-vdW": -0.59}, {"member": "R = phenyl", "note": "A ring has leant over, and binds the metal through its own carbons, so its values are unlike an upright layer's, which in BEEF-vdW is often the lower.", "rev-vdW-DF2": -1.2, "r²SCAN+rVV10": -1.51, "optB88-vdW": -1.29, "BEEF-vdW": -0.19}, {"member": "R = octyl", "rev-vdW-DF2": -1.37, "r²SCAN+rVV10": -1.6, "optB88-vdW": -1.71, "BEEF-vdW": -0.89}, {"member": "R = 1H,1H,2H,2H-perfluorodecyl", "rev-vdW-DF2": -1.51, "r²SCAN+rVV10": -1.89, "optB88-vdW": -2.06, "BEEF-vdW": -1.28}, {"member": "R = dodecyl", "rev-vdW-DF2": -1.69, "r²SCAN+rVV10": -1.96, "optB88-vdW": -2.2, "BEEF-vdW": -1.02}, {"member": "R = octadecyl", "rev-vdW-DF2": -2.22, "r²SCAN+rVV10": -2.48, "optB88-vdW": -2.94, "BEEF-vdW": -1.43}], "agreement": {"margin": 0.1, "all methods": {"on_each_member's_sign": {"agree": 6, "disagree": 0}, "on_each_pair's_order": {"agree": 12, "disagree": 2, "too_close_to_tell": 1}}, "r²SCAN+rVV10 against rev-vdW-DF2": {"on_each_member's_sign": {"agree": 6, "disagree": 0}, "on_each_pair's_order": {"agree": 12, "disagree": 0, "too_close_to_tell": 3}, "mean_difference": -0.282, "mean_absolute_difference_as_percent_of_the_mean_size": 18.5, "mean_absolute_difference_in_changes_between_members_as_percent_of_their_mean_size": 13.7}, "optB88-vdW against rev-vdW-DF2": {"on_each_member's_sign": {"agree": 6, "disagree": 0}, "on_each_pair's_order": {"agree": 14, "disagree": 0, "too_close_to_tell": 1}, "mean_difference": -0.408, "mean_absolute_difference_as_percent_of_the_mean_size": 26.9, "mean_absolute_difference_in_changes_between_members_as_percent_of_their_mean_size": 60.2}, "BEEF-vdW against rev-vdW-DF2": {"on_each_member's_sign": {"agree": 6, "disagree": 0}, "on_each_pair's_order": {"agree": 13, "disagree": 1, "too_close_to_tell": 1}, "mean_difference": 0.62, "mean_absolute_difference_as_percent_of_the_mean_size": 40.8, "mean_absolute_difference_in_changes_between_members_as_percent_of_their_mean_size": 70.3}}}, {"quantity": "the change of work function, in eV", "methods_and_checks": ["Plane-wave PAW DFT in VASP 6.6.1, at 0 K with no vibrations. rev-vdW-DF2 relaxed the structures, and r²SCAN+rVV10, optB88-vdW and BEEF-vdW are single points on those. These calculations missed our marks against measured monolayers, as their changes of work function are off by 69 to 87%, mostly too negative, and their energies are unchecked. A second, harder search of 55 random layers found a packing over 0.1 eV lower for 3 of them, by up to 0.3 eV (16%). It moved their changes of work function, which depend strongly on the packing, by about 0.14 eV (12%) on average, and by up to 1.6 eV."], "members": [{"member": "R = butyl", "rev-vdW-DF2": -0.75, "r²SCAN+rVV10": -0.57, "optB88-vdW": -0.67, "BEEF-vdW": -0.51}, {"member": "R = phenyl", "note": "A ring has leant over, and binds the metal through its own carbons, so its values are unlike an upright layer's, which in BEEF-vdW is often the lower.", "rev-vdW-DF2": -0.2, "r²SCAN+rVV10": -0.02, "optB88-vdW": -0.13, "BEEF-vdW": 0.04}, {"member": "R = octyl", "rev-vdW-DF2": -0.86, "r²SCAN+rVV10": -0.69, "optB88-vdW": -0.79, "BEEF-vdW": -0.61}, {"member": "R = 1H,1H,2H,2H-perfluorodecyl", "rev-vdW-DF2": 1.05, "r²SCAN+rVV10": 1.24, "optB88-vdW": 1.13, "BEEF-vdW": 1.32}, {"member": "R = dodecyl", "rev-vdW-DF2": -0.83, "r²SCAN+rVV10": -0.67, "optB88-vdW": -0.78, "BEEF-vdW": -0.59}, {"member": "R = octadecyl", "rev-vdW-DF2": -0.83, "r²SCAN+rVV10": -0.66, "optB88-vdW": -0.77, "BEEF-vdW": -0.6}], "agreement": {"margin": 0.3, "all methods": {"on_each_member's_sign": {"agree": 5, "disagree": 0, "too_close_to_tell": 1}, "on_each_pair's_order": {"agree": 9, "disagree": 0, "too_close_to_tell": 6}}, "r²SCAN+rVV10 against rev-vdW-DF2": {"on_each_member's_sign": {"agree": 5, "disagree": 0, "too_close_to_tell": 1}, "on_each_pair's_order": {"agree": 9, "disagree": 0, "too_close_to_tell": 6}, "mean_difference": 0.175, "mean_absolute_difference_as_percent_of_the_mean_size": 23.2, "mean_absolute_difference_in_changes_between_members_as_percent_of_their_mean_size": 1.6}, "optB88-vdW against rev-vdW-DF2": {"on_each_member's_sign": {"agree": 5, "disagree": 0, "too_close_to_tell": 1}, "on_each_pair's_order": {"agree": 9, "disagree": 0, "too_close_to_tell": 6}, "mean_difference": 0.0683, "mean_absolute_difference_as_percent_of_the_mean_size": 9.1, "mean_absolute_difference_in_changes_between_members_as_percent_of_their_mean_size": 1.8}, "BEEF-vdW against rev-vdW-DF2": {"on_each_member's_sign": {"agree": 5, "disagree": 0, "too_close_to_tell": 1}, "on_each_pair's_order": {"agree": 9, "disagree": 0, "too_close_to_tell": 6}, "mean_difference": 0.245, "mean_absolute_difference_as_percent_of_the_mean_size": 32.5, "mean_absolute_difference_in_changes_between_members_as_percent_of_their_mean_size": 2.0}}}]}